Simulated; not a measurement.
{"material": "P6₃/mmc Ti(10-10) on R-3 NaBiO₃(0001)", "family": "metals on semiconductors and insulators", "design": {"substrate": "NaBiO3", "film": "Ti", "fit": 1}, "method": "One abrupt interface between two stoichiometric slabs in vacuum, at 0 K, with the film strained to the substrate. Indices are on the axes of each space group's standard setting. Each crystal was relaxed beforehand in r²SCAN+rVV10 in VASP. The learned potential PET-MAD ranked its faces and endings, and with D3 chose the arrangement, and but for magnetic metals and some other magnets set the film's thinning and inner displacements and each slab's far face, which DFT holds as they are. r²SCAN+rVV10 in our DFT code (PAW, 480 eV, dipole correction) relaxed up to 6 Å on each side of the interface, and the same atoms of each slab alone, for up to three pairs of endings. The values are those of the pair with the highest work of separation less the cost of its two cuts, which is the potential's less what the bare slabs gain in DFT. Band edges are those of the unstrained bulk crystals in HSE06, plus any spin–orbit shift from r²SCAN in VASP, lined up by the atoms' potentials in each slab's middle, and followed to the interface along any field there.", "check_against_measurements": {"summary": "The barriers were compared with published measurements on 249 pairs, whatever face was measured and with a pair's two barriers related by its measured gap, and were 0.45 eV off for electrons and 0.53 for holes (root mean square), with the largest misses on wide gaps. Their differences between two substrates under one metal beat predicting none, though for electrons only narrowly without the gaps of over 5 eV, but those between two metals on one substrate didn't: they were 0.44 eV off against 0.38, though 70% of those measured at 0.2 eV or more had the right sign. The works were compared with those of 62 pairs, mostly from liquid drops on ceramics or glass and then raised by 28% (the median by which the solid metals' calculated surface energies exceed their liquids' measured surface tensions), and were 0.76 J/m² too high on average, most of all on nitrides, SiC and diamond, and their differences were worse than predicting none (1.04 against 0.54 J/m²). The dipole is unchecked. Where two metals' barriers were calculated to differ by 0.65 eV or more, the measured difference was typically a third of that, so a ranking of metals is the calculation's, and may not hold in real contacts. The 25 electron barriers that were calculated at 0.6 eV or less, with 1.5 eV or more for holes, were 0.5 eV too low on average. About a fifth of the library was added after this comparison: most of its magnets, ordered alloys and semimetals, every crystal of over 24 atoms, and those with Pr, Nd or a noble gas. Eleven electron barriers with those metals, seven of them Cr's, were then 0.77 eV off, or 0.43 without Cr on BN, which was 2.2 eV too low. Three more were stopped unfinished.", "properties": {"electron barrier": {"bar": "missed, with an error in a change of substrate of 0.63 eV, against a bar of 0.40 and 1.31 for predicting no change", "least_change_taken_as_resolved": "0.65 eV"}, "hole barrier": {"bar": "missed, with an error in a change of substrate of 0.80 eV, against a bar of 0.40 and 1.71 for predicting no change", "least_change_taken_as_resolved": "0.8 eV"}}, "failed": {"a barrier's change between two metals on one substrate": "an error of 0.44 eV, against a bar of 0.40 and 0.38 for predicting no change", "work of separation": "an error in a change of 1.04 J/m², against a bar of 0.45 and 0.54 for predicting no change"}}, "known_limit": "Against measurements of liquid metals on crystals with a gap, this method's works of separation did worse than predicting no change. They are those of ideal, clean faces, and can be many times the measured ones, above all on diamond, SiC and nitrides. Our DFT code often warns that a k-mesh, which is shifted off Γ, lacks the crystal's symmetry. For 107 bulk crystals with that warning, the HSE06 gaps were within 0.1 eV of VASP's. Its effect on the slabs is untested.", "warnings": ["Nothing tests how far the two crystals would react in time, or whether this interface could be grown. Other faces, endings or oxygen contents can give very different values."], "caution": "Some of these results are doubtful; see the notes after them.", "substrate": {"formula": "NaBiO3", "space_group": "R-3", "lattice_lengths_A": [5.579, 5.579, 15.631], "face": "(0001)", "cells_in_the_ending": 1, "outer_planes_before_relaxing": "Na, O₃ at 1.0 Å, Bi at 2.0 Å, Bi at 2.4 Å", "on_the_relaxed_bare_face": "each element's outermost atom lies at a depth of 0.0 Å for Na, 0.7 Å for O and 1.8 Å for Bi", "hse06_gap_eV": 2.64, "r2scan_rvv10_gap_without_spin_orbit_coupling_eV": 1.68, "spin_orbit_coupling_included": true, "bare_ionisation_energy_eV": 6.86, "bare_electron_affinity_eV": 4.23}, "film": {"formula": "Ti", "space_group": "P6_3/mmc", "lattice_lengths_A": [2.93, 2.93, 4.638], "face": "(10-10)", "cells_in_the_ending": 1, "outer_planes_before_relaxing": "Ti, Ti at 0.8 Å, Ti at 2.5 Å", "note": "The lattice lengths are the unstrained crystal's, and the bare levels the strained film's.", "bare_work_function_eV": 3.93}, "fit": "2 cells of Ti(10-10) on 1 of NaBiO₃(0001), with [1-213] along [1-210], in 27.0 Å² and 60 atoms; the film is strained by +4.2% and −4.8% in the plane and +1.1% along its normal", "values": {"electron_barrier_eV": -0.63, "hole_barrier_eV": 3.27, "work_of_separation_J_per_m2": 7.59, "shortest_distance_across_A": 1.85, "interface_dipole_eV": 0.34}, "standard_errors": {"electron_barrier_eV": 0.63, "hole_barrier_eV": 0.63, "interface_dipole_eV": 0.63}, "definitions": {"electron_barrier_eV": "The substrate's conduction edge less the Fermi level.", "hole_barrier_eV": "The Fermi level less the substrate's valence edge.", "work_of_separation_J_per_m2": "The energy to part the interface into two relaxed slabs, with the film still strained.", "shortest_distance_across_A": "The shortest distance between an atom of the substrate and one of the film.", "interface_dipole_eV": "How far joining raises the film's levels against the substrate's, from where a common vacuum level puts them.", "standard_errors": "Rough allowances for tied endings, a field in a slab, charge in r²SCAN's bands or a semimetal's gap on the k-mesh. They aren't statistical, and leave out the method's own error."}, "search": ["the learned potential PET-MAD, with D3's dispersion, relaxed 32 placings, and has a work of separation of 8.03 J/m² for this one", "NaBiO₃ ends, before relaxing and in one cell of its face, in Na, O₃ at 1.0 Å, Bi at 2.0 Å, Bi at 2.4 Å", "Ti ends, before relaxing and in one cell of its face, in Ti, Ti at 0.8 Å, Ti at 2.5 Å"], "other_endings": [], "bonding": "shortest distance across 1.85 Å (Ti–O, the film's atom first); contacts within 1.17 times their covalent radii and 0.7 Å of both atoms' shortest: Ti–O 37.1 per nm² at 1.85–2.11 Å", "structure": {"cell_A": [[5.579, 0.0, 0.0], [-2.79, 4.832, 0.0], [0.0, 0.0, 46.08]], "symbols": "Na O O O Bi Bi O O O Na Na O O O Bi Bi O O O Na Na O O O Bi Bi O O O Na Na O O O Bi Bi O O O Na Ti Ti Ti Ti Ti Ti Ti Ti Ti Ti Ti Ti Ti Ti Ti Ti Ti Ti Ti Ti", "substrate_atoms": 40, "positions_from_the_learned_potential_A": [[2.79, 4.83, 7.09], [3.81, 2.98, 7.82], [1.09, 1.81, 7.82], [3.47, 0.04, 7.82], [0.0, 3.22, 8.91], [2.79, 1.61, 9.08], [-1.0, 1.85, 10.19], [1.69, 3.04, 10.19], [-0.68, 4.78, 10.19], [2.79, 4.83, 11.2], [-0.0, 3.22, 12.08], [0.97, 1.36, 13.07], [3.92, 0.16, 13.07], [3.48, 3.31, 13.07], [2.79, 1.61, 14.08], [-0.0, 0.0, 14.43], [1.82, 0.25, 15.44], [4.45, 1.45, 15.44], [2.1, 3.13, 15.44], [0.0, 3.22, 16.43], [2.79, 1.61, 17.29], [0.97, 4.58, 18.28], [-1.66, 3.38, 18.28], [0.69, 1.7, 18.28], [-0.0, 0.0, 19.29], [0.0, 3.22, 19.64], [1.82, 3.47, 20.65], [-1.13, 4.67, 20.65], [-0.69, 1.52, 20.65], [2.78, 1.62, 21.51], [-2.76, 4.83, 22.29], [3.7, 3.16, 23.75], [1.14, 1.6, 23.61], [3.8, 0.13, 23.78], [0.09, 3.19, 24.58], [2.83, 1.61, 24.97], [4.1, 0.01, 26.99], [0.75, 0.93, 27.76], [-1.7, 3.37, 26.99], [-2.68, 4.81, 25.36], [1.4, 2.05, 38.99], [0.01, 4.45, 38.08], [2.11, 3.26, 36.6], [3.5, 0.84, 35.64], [1.41, 2.05, 34.04], [0.01, 4.46, 33.08], [2.08, 3.21, 31.59], [3.62, 0.78, 30.42], [1.37, 1.95, 29.27], [-0.31, 4.58, 27.89], [2.8, 4.46, 38.99], [4.19, 2.03, 38.08], [0.71, 0.84, 36.6], [-0.69, 3.25, 35.64], [2.81, 4.46, 34.04], [4.2, 2.04, 33.08], [0.71, 0.83, 31.5], [-0.77, 3.33, 30.4], [2.61, 4.12, 28.52], [4.46, 1.84, 27.91]], "relaxed_positions_A": [[2.79, 4.83, 7.09], [3.81, 2.98, 7.82], [1.09, 1.81, 7.82], [3.47, 0.04, 7.82], [0.0, 3.22, 8.91], [2.79, 1.61, 9.08], [-1.0, 1.85, 10.19], [1.69, 3.04, 10.19], [-0.68, 4.78, 10.19], [2.79, 4.83, 11.2], [0.0, 3.22, 12.08], [0.97, 1.36, 13.07], [3.92, 0.16, 13.07], [3.48, 3.31, 13.07], [2.79, 1.61, 14.08], [0.0, 0.0, 14.43], [1.82, 0.25, 15.44], [4.45, 1.45, 15.44], [2.1, 3.13, 15.44], [0.0, 3.22, 16.43], [2.79, 1.61, 17.29], [0.97, 4.58, 18.28], [-1.66, 3.38, 18.28], [0.69, 1.7, 18.28], [0.0, 0.0, 19.29], [0.0, 3.22, 19.64], [1.82, 3.47, 20.65], [-1.13, 4.67, 20.65], [-0.69, 1.52, 20.65], [2.78, 1.62, 21.62], [-2.78, 4.77, 22.36], [3.67, 2.99, 23.69], [1.06, 1.53, 23.73], [3.73, -0.1, 23.8], [-0.09, 3.04, 24.73], [2.79, 1.36, 25.01], [4.09, -0.0, 27.17], [0.71, 1.05, 27.75], [-1.87, 3.44, 27.2], [-2.8, 4.62, 25.37], [1.38, 2.17, 39.05], [-0.01, 4.57, 38.14], [2.09, 3.37, 36.66], [3.48, 0.96, 35.69], [1.39, 2.16, 34.09], [-0.0, 4.58, 33.14], [2.05, 3.3, 31.6], [3.56, 0.95, 30.55], [1.29, 2.02, 29.28], [-0.41, 4.59, 27.85], [2.78, 4.58, 39.05], [4.17, 2.15, 38.14], [0.69, 0.96, 36.66], [-0.71, 3.37, 35.69], [2.79, 4.58, 34.09], [4.18, 2.16, 33.14], [0.68, 0.92, 31.58], [-0.74, 3.44, 30.54], [2.58, 4.27, 28.72], [4.36, 1.84, 27.86]], "largest_force_eV_per_A": 0.074}, "notes_on_the_results": {"warnings": ["The Fermi level has reached r²SCAN's own conduction band, whose carriers hold it back, so the barriers are less sure. The edges are read just behind the relaxed atoms.", "A negative barrier's size isn't reliable, since the edges were corrected after the charge had settled, and the k-mesh misses the band's extremum. It means that there is little or no barrier, and that the other is about the gap.", "The joined cell has rearranged, moving an atom of O in NaBiO₃ by 2.9 Å, and another search could end elsewhere.", "The crystals have begun to react or mix, and the values include that. These atoms have lost at least half of their shortest bonds to their own crystal, and are bonded to the other: 2 Bi of NaBiO₃ (from O to Ti) and 3 O of NaBiO₃ (from Bi to Ti)."]}, "run_times": ["structure search with the learned potential PET-MAD and D3 (60 atoms): 175 s on 16 vCPUs (AMD EPYC).", "r²SCAN+rVV10 potentials and edges of a bulk crystal in our DFT code (10 atoms): 9 s on 16 vCPUs (AMD EPYC).", "HSE06 band edges of a bulk crystal in our DFT code (10 atoms): 9 s on 16 vCPUs (AMD EPYC).", "r²SCAN+rVV10 relaxation of a slab in our DFT code, 3 runs (20 to 60 atoms): 48 to 462 s each on 16 vCPUs (AMD EPYC, Intel Xeon).", "r²SCAN+rVV10 single point of a slab in our DFT code, 3 runs (20 to 60 atoms): 30 to 114 s each on 16 vCPUs (AMD EPYC)."]}